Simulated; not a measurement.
{"formula": "Sc9S2", "space_group": "Cmc2_1", "property": "orbital make-up of the electronic states", "method": {"name": "r²SCAN, with Löwdin's projections of the states", "program": "our DFT code", "known_error": "In our tests on 61 crystals, our DFT code and VASP agreed within 0.05 eV on a centre and 1 point on a share nine times in ten, but another choice of orbitals often changes a share by 10 to 60% of itself, and typically moves a centre by 0.1 eV, or by 0.3 for an early metal's d and 0.7 for a metal's p."}, "notes": ["Our DFT code projects the states on free atoms' orbitals, made orthogonal by Löwdin's method, and our own script averages over energy, so counts and shares are approximate.", "A shell's centre is the mean energy of the middle 80% of its filled states, over all its element's atoms, and its marks are the means around their 10% and 90% points. Its count includes its share of the bonds, so a formally empty shell has one too.", "Energies are from the Fermi level, and states are counted down to −17 eV. A shell may have gaps between its marks, so its centre is a mean and needn't be a level. Weight in a distant band can pull a mark far out, and the centre too.", "Densities of states are of both spins, and are converged to about 5%, except beside narrow peaks and in dips. Those at the Fermi level are averaged over about 0.1 eV, so beside a steep edge they take in its tail.", "The rest of the states lies in shells that aren't named, such as most elements' outer s, or in no orbital, as between the atoms. Most metals' empty p shells aren't projected on, so their neighbours' counts and shares take in part of that weight.", "The d shell of Sc is wide enough to take in part of the neighbours' states, so its weight in the filled states and at the Fermi level can be too high.", "The remaining notes are on the crystal's structure and ground state.", "r²SCAN can give a metal moments that are too large, or that the real one lacks, and can choose the wrong order."], "caution": "The crystal's structure or ground state is in some doubt; see the notes after the results.", "values": {"filled_shells": {"Sc 3d": {"electrons_per_atom": 1.9, "centre_eV": -0.98, "lower_mark_eV": -4.0, "upper_mark_eV": -0.2}, "S 3p": {"electrons_per_atom": 4.8, "centre_eV": -5.28, "lower_mark_eV": -6.1, "upper_mark_eV": -3.6}}, "states_at_the_fermi_level_per_eV_per_atom": 0.63, "mean_states_per_eV_per_atom_in_ranges_from_the_fermi_level": {"−1.5 to 0 eV": 1.01, "−0.3 to 0 eV": 1.02, "0 to 0.3 eV": 0.57, "0 to 1.5 eV": 1.07}, "shares_at_the_fermi_level_percent": {"Sc 3d": 87, "S 3p": 1, "the rest": 12}, "states_at_the_fermi_level_per_eV_per_atom_of_its_element": {"Sc 3d": 0.66, "S 3p": 0.034}}, "structure": {"cell": {"a": 7.201, "b": 15.378, "c": 16.845}, "sites": [["Sc", "4a", 0, 0.0016, 0], ["Sc", "4a", 0, 0.0643, 0.1914], ["Sc", "4a", 0, 0.1325, 0.7661], ["Sc", "4a", 0, 0.1846, 0.3695], ["Sc", "4a", 0, 0.2403, 0.5674], ["Sc", "4a", 0, 0.2554, 0.0604], ["Sc", "4a", 0, 0.3211, 0.8629], ["Sc", "4a", 0, 0.3831, 0.2936], ["Sc", "4a", 0, 0.4284, 0.6967], ["Sc", "4a", 0, 0.4885, 0.4926], ["Sc", "8b", 0.2256, 0.0185, 0.3432], ["Sc", "8b", 0.2261, 0.2312, 0.2175], ["Sc", "8b", 0.2259, 0.4136, 0.1335], ["Sc", "8b", 0.2303, 0.1638, 0.9271], ["S", "8b", 0.2491, 0.3652, 0.9775], ["S", "8b", 0.25, 0.3816, 0.5829]], "relaxed_in": "r²SCAN", "starting_structure": "a guess, made by putting other elements into another crystal's structure, and relaxing or resizing it with learned potentials"}, "ground_state": {"method": "r²SCAN", "program": "our DFT code", "energy_above_hull_meV_per_atom": 112, "magnetic_order": "antiferromagnetic", "kind_of_order_is_decided_in_this_method": false}, "notes_on_the_results": {"notes": ["Within 1.5 eV of the Fermi level the density of states, per eV and atom and averaged over about 0.1 eV, is highest (1.46) at −0.35 eV. It stays above half of that from −1.23 to −0.08 eV. Within 1.5 eV of the Fermi level it is lowest (0.56) at +0.20 eV.", "The remaining notes are on the crystal's structure and ground state.", "The magnetic order is undecided, since the lowest states are too close to rank with confidence."]}, "run_times": {"this_property": ["Our DFT code, r²SCAN single point with density of states (88 atoms, 45 k-points, 180-point k-mesh for the density of states, spin-polarised): 2.5 h on 16 vCPUs (Intel Xeon)."]}}